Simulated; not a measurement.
{"material": "Pm-3m NiAl(110) on P-4m2 HgCdTe₂(100) [zincblende (110)]", "family": "metals on semiconductors and insulators", "design": {"substrate": "HgCdTe2", "film": "NiAl", "fit": 1}, "method": "One abrupt interface between two stoichiometric slabs in vacuum, at 0 K, with the film strained to the substrate. Indices are on the axes of each space group's standard setting. Each crystal was relaxed beforehand in r²SCAN+rVV10 in VASP. The learned potential PET-MAD ranked its faces and endings, and with D3 chose the arrangement, and but for magnetic metals and some other magnets set the film's thinning and inner displacements and each slab's far face, which DFT holds as they are. r²SCAN+rVV10 in our DFT code (PAW, 480 eV, dipole correction) relaxed up to 6 Å on each side of the interface, and the same atoms of each slab alone, for up to three pairs of endings. The values are those of the pair with the highest work of separation less the cost of its two cuts, which is the potential's less what the bare slabs gain in DFT. Band edges are those of the unstrained bulk crystals in HSE06, plus any spin–orbit shift from r²SCAN in VASP, lined up by the atoms' potentials in each slab's middle, and followed to the interface along any field there.", "check_against_measurements": {"summary": "The barriers were compared with published measurements on 249 pairs, whatever face was measured and with a pair's two barriers related by its measured gap, and were 0.45 eV off for electrons and 0.53 for holes (root mean square), with the largest misses on wide gaps. Their differences between two substrates under one metal beat predicting none, though for electrons only narrowly without the gaps of over 5 eV, but those between two metals on one substrate didn't: they were 0.44 eV off against 0.38, though 70% of those measured at 0.2 eV or more had the right sign. The works were compared with those of 62 pairs, mostly from liquid drops on ceramics or glass and then raised by 28% (the median by which the solid metals' calculated surface energies exceed their liquids' measured surface tensions), and were 0.76 J/m² too high on average, most of all on nitrides, SiC and diamond, and their differences were worse than predicting none (1.04 against 0.54 J/m²). The dipole is unchecked. Where two metals' barriers were calculated to differ by 0.65 eV or more, the measured difference was typically a third of that, so a ranking of metals is the calculation's, and may not hold in real contacts. The 25 electron barriers that were calculated at 0.6 eV or less, with 1.5 eV or more for holes, were 0.5 eV too low on average. About a fifth of the library was added after this comparison: most of its magnets, ordered alloys and semimetals, every crystal of over 24 atoms, and those with Pr, Nd or a noble gas. Eleven electron barriers with those metals, seven of them Cr's, were then 0.77 eV off, or 0.43 without Cr on BN, which was 2.2 eV too low. Three more were stopped unfinished.", "properties": {"electron barrier": {"bar": "missed, with an error in a change of substrate of 0.63 eV, against a bar of 0.40 and 1.31 for predicting no change", "least_change_taken_as_resolved": "0.65 eV"}, "hole barrier": {"bar": "missed, with an error in a change of substrate of 0.80 eV, against a bar of 0.40 and 1.71 for predicting no change", "least_change_taken_as_resolved": "0.8 eV"}}, "failed": {"a barrier's change between two metals on one substrate": "an error of 0.44 eV, against a bar of 0.40 and 0.38 for predicting no change", "work of separation": "an error in a change of 1.04 J/m², against a bar of 0.45 and 0.54 for predicting no change"}}, "known_limit": "Against measurements of liquid metals on crystals with a gap, this method's works of separation did worse than predicting no change. They are those of ideal, clean faces, and can be many times the measured ones, above all on diamond, SiC and nitrides.", "warnings": ["Spin–orbit coupling may close or invert HgCdTe₂'s gap, which these edges don't allow for, so they may be out by a few tenths of an eV.", "Under this face, HgCdTe₂'s ordered cell has planes with unlike shares of Hg and Cd, where a random alloy's are alike. So its bare levels and the values belong to this ordering and ending, and needn't be the alloy's.", "HgCdTe₂ is a small ordered cell, which stands for a crystal whose mixed atoms are usually disordered. Its gap and band edges may differ from a random one's by a few tenths of an eV.", "Nothing tests how far the two crystals would react in time, or whether this interface could be grown. Other faces, endings or oxygen contents can give very different values."], "caution": "Some of these results are doubtful; see the notes after them.", "substrate": {"formula": "HgCdTe2", "space_group": "P-4m2", "lattice_lengths_A": [4.609, 4.609, 6.555], "face": "(100)", "cells_in_the_ending": 1, "outer_planes_before_relaxing": "HgTe, CdTe at 2.3 Å", "on_the_relaxed_bare_face": "each element's outermost atom lies at a depth of 0.0 Å for Te, 0.8 Å for Hg and 2.4 Å for Cd", "hse06_gap_eV": 0.43, "r2scan_rvv10_gap_without_spin_orbit_coupling_eV": 0.29, "spin_orbit_coupling_included": true, "bare_ionisation_energy_eV": 5.21, "bare_electron_affinity_eV": 4.77}, "film": {"formula": "NiAl", "space_group": "Pm-3m", "lattice_lengths_A": [2.857, 2.857, 2.857], "face": "(110)", "cells_in_the_ending": 1, "outer_planes_before_relaxing": "NiAl, NiAl at 2.0 Å", "on_the_relaxed_bare_face": "each element's outermost atom lies at a depth of 0.0 Å for Al and 0.2 Å for Ni", "note": "The lattice lengths are the unstrained crystal's, and the bare levels the strained film's.", "bare_work_function_eV": 4.89}, "fit": "8 cells of NiAl(110) on 3 of HgCdTe₂(100), with [1-10] along [011], in 90.6 Å² and 156 atoms; the film is strained by −0.7% and −1.2% in the plane and +0.7% along its normal", "values": {"electron_barrier_eV": -0.47, "hole_barrier_eV": 0.91, "work_of_separation_J_per_m2": 1.1, "shortest_distance_across_A": 2.47, "interface_dipole_eV": 0.59}, "standard_errors": {"electron_barrier_eV": 0.47, "hole_barrier_eV": 0.47, "interface_dipole_eV": 0.47}, "definitions": {"electron_barrier_eV": "The substrate's conduction edge less the Fermi level.", "hole_barrier_eV": "The Fermi level less the substrate's valence edge.", "work_of_separation_J_per_m2": "The energy to part the interface into two relaxed slabs, with the film still strained.", "shortest_distance_across_A": "The shortest distance between an atom of the substrate and one of the film.", "interface_dipole_eV": "How far joining raises the film's levels against the substrate's, from where a common vacuum level puts them.", "standard_errors": "Rough allowances for tied endings, a field in a slab, charge in r²SCAN's bands or a semimetal's gap on the k-mesh. They aren't statistical, and leave out the method's own error."}, "search": ["the learned potential PET-MAD, with D3's dispersion, relaxed 32 placings of 2 pairs of endings, and has a work of separation of 1.15 J/m² for this one", "HgCdTe₂ ends, before relaxing and in one cell of its face, in HgTe, CdTe at 2.3 Å", "NiAl ends, before relaxing and in one cell of its face, in NiAl, NiAl at 2.0 Å", "HgCdTe₂'s indices are on its ordered cell's axes, and its (100) is the (110) face of its parent zincblende"], "other_endings": ["in the same DFT with HgCdTe₂ ending in CdTe, HgTe at 2.3 Å, which ranks 0.07 J/m² behind: electron barrier −0.29 eV, hole barrier 0.73 eV, dipole +0.52 eV and work of separation 1.04 J/m², with a bare ionisation energy of 5.10 eV for HgCdTe₂ and Ni–Cd nearest across (its joined cell's furthest atom, of Cd, moved 1.66 Å; less sure, for charge in r²SCAN's own bands, a negative barrier and a rearranged joined cell)"], "bonding": "shortest distance across 2.47 Å (Ni–Hg, the film's atom first); contacts within 1.17 times their covalent radii and 0.7 Å of both atoms' shortest: Ni–Hg 4.4 per nm² at 2.47–2.69 Å, Ni–Te 5.5 per nm² at 2.60–2.90 Å, Al–Te 5.5 per nm² at 2.76–2.92 Å, Al–Hg 3.3 per nm² at 2.83–2.86 Å", "structure": {"cell_A": [[4.609, 6.555, 0.0], [-9.218, 6.555, 0.0], [0.0, 0.0, 48.0]], "symbols": "Cd Te Hg Te Cd Te Hg Te Cd Te Hg Te Cd Te Hg Te Cd Te Hg Te Cd Te Hg Te Cd Te Hg Te Cd Te Hg Te Cd Te Hg Te Cd Te Hg Te Cd Te Hg Te Cd Te Hg Te Cd Te Hg Te Cd Te Hg Te Cd Te Hg Te Ni Al Ni Al Ni Al Ni Al Ni Al Ni Al Ni Al Ni Al Ni Al Ni Al Ni Al Ni Al Ni Al Ni Al Ni Al Ni Al Ni Al Ni Al Ni Al Ni Al Ni Al Ni Al Ni Al Ni Al Ni Al Ni Al Ni Al Ni Al Ni Al Ni Al Ni Al Ni Al Ni Al Ni Al Ni Al Ni Al Ni Al Ni Al Ni Al Ni Al Ni Al Ni Al Ni Al Ni Al Ni Al Ni Al Ni Al Ni Al", "substrate_atoms": 60, "positions_from_the_learned_potential_A": [[-2.3, 9.4, 8.02], [-4.61, 8.07, 7.2], [-4.61, 6.68, 9.62], [-6.91, 4.98, 9.79], [-2.3, 9.83, 12.05], [-4.61, 8.2, 12.05], [-4.61, 6.56, 14.35], [-2.3, 11.46, 14.35], [-2.3, 9.83, 16.66], [-4.61, 8.2, 16.66], [-4.61, 6.56, 18.96], [-2.3, 11.46, 18.96], [-2.3, 9.83, 21.26], [-4.61, 8.2, 21.26], [-4.61, 6.56, 23.57], [-2.3, 11.46, 23.57], [-2.41, 9.74, 25.76], [-4.78, 8.24, 25.85], [-5.03, 7.22, 28.4], [-2.52, 11.01, 28.32], [-6.91, 9.4, 8.02], [0.0, 1.51, 7.2], [0.0, 0.12, 9.62], [2.31, 4.98, 9.79], [2.3, 3.28, 12.05], [-0.0, 1.65, 12.05], [0.0, 0.0, 14.35], [2.3, 4.91, 14.35], [2.3, 3.28, 16.66], [-0.0, 1.65, 16.66], [0.0, 0.0, 18.96], [2.3, 4.91, 18.96], [2.3, 3.28, 21.26], [-0.0, 1.65, 21.26], [0.0, 0.0, 23.57], [2.3, 4.91, 23.57], [2.36, 3.65, 26.08], [0.12, 1.86, 25.76], [0.78, 1.55, 28.4], [2.56, 5.49, 28.37], [-2.3, 2.85, 8.02], [0.0, 8.07, 7.2], [0.0, 6.68, 9.62], [-2.3, 4.98, 9.79], [-2.3, 3.28, 12.05], [0.0, 8.2, 12.05], [0.0, 6.56, 14.35], [-2.3, 4.91, 14.35], [-2.3, 3.28, 16.66], [0.0, 8.2, 16.66], [0.0, 6.56, 18.96], [-2.3, 4.91, 18.96], [-2.3, 3.28, 21.26], [0.0, 8.2, 21.26], [0.0, 6.56, 23.57], [-2.3, 4.91, 23.57], [-2.3, 3.26, 25.82], [-0.02, 8.26, 25.84], [-0.02, 7.56, 28.48], [-2.06, 4.36, 28.57], [-8.96, 6.73, 40.65], [2.56, 5.91, 40.8], [-5.51, 11.64, 38.66], [-0.9, 0.99, 38.72], [-8.96, 6.72, 36.68], [2.56, 5.91, 36.67], [-5.51, 11.65, 34.64], [-0.9, 0.99, 34.65], [-8.97, 6.71, 32.63], [2.55, 5.9, 32.62], [-5.51, 11.63, 30.67], [-0.89, 0.98, 30.63], [-6.65, 10.01, 40.65], [0.26, 2.63, 40.8], [-7.81, 8.36, 38.66], [1.41, 4.27, 38.72], [-6.66, 10.0, 36.68], [0.26, 2.63, 36.67], [-7.82, 8.37, 34.68], [1.4, 4.27, 34.65], [-6.68, 10.0, 32.62], [0.24, 2.62, 32.66], [-7.78, 8.35, 30.75], [1.4, 4.2, 30.52], [-2.05, 1.81, 40.65], [0.26, 7.55, 40.8], [1.41, 6.73, 38.66], [-3.2, 2.63, 38.72], [-2.05, 1.81, 36.68], [0.26, 7.54, 36.67], [1.41, 6.73, 34.65], [-3.2, 2.63, 34.65], [-2.06, 1.81, 32.6], [0.27, 7.53, 32.65], [1.39, 6.73, 30.62], [-3.22, 2.64, 30.55], [0.26, 5.09, 40.65], [-2.05, 4.27, 40.8], [-0.9, 3.45, 38.66], [-0.9, 5.91, 38.72], [0.26, 5.09, 36.68], [-2.05, 4.27, 36.67], [-0.9, 3.45, 34.66], [-0.89, 5.9, 34.65], [0.26, 5.08, 32.57], [-2.05, 4.26, 32.64], [-0.88, 3.41, 30.67], [-0.92, 5.92, 30.61], [-4.35, 3.45, 40.65], [-2.05, 9.19, 40.8], [-0.9, 8.36, 38.66], [-5.51, 4.27, 38.72], [-4.35, 3.45, 36.68], [-2.05, 9.18, 36.67], [-0.89, 8.36, 34.66], [-5.5, 4.26, 34.65], [-4.35, 3.44, 32.6], [-2.05, 9.2, 32.63], [-0.89, 8.36, 30.73], [-5.49, 4.27, 30.52], [-2.05, 6.73, 40.65], [-4.35, 5.91, 40.8], [-3.2, 5.09, 38.66], [-3.2, 7.55, 38.72], [-2.05, 6.72, 36.68], [-4.35, 5.91, 36.67], [-3.19, 5.08, 34.66], [-3.2, 7.55, 34.66], [-2.04, 6.72, 32.64], [-4.34, 5.92, 32.68], [-3.26, 5.13, 30.7], [-3.19, 7.57, 30.61], [-6.65, 5.09, 40.65], [-4.35, 10.83, 40.8], [-3.2, 10.0, 38.66], [-7.81, 5.91, 38.72], [-6.66, 5.09, 36.68], [-4.35, 10.82, 36.67], [-3.2, 10.0, 34.64], [-7.81, 5.9, 34.65], [-6.64, 5.1, 32.6], [-4.35, 10.83, 32.62], [-3.21, 9.99, 30.63], [-7.81, 5.94, 30.57], [-4.35, 8.37, 40.65], [-6.66, 7.55, 40.8], [-5.51, 6.73, 38.66], [-5.51, 9.18, 38.72], [-4.35, 8.36, 36.68], [-6.66, 7.54, 36.67], [-5.51, 6.72, 34.69], [-5.51, 9.19, 34.66], [-4.33, 8.39, 32.67], [-6.65, 7.55, 32.7], [-5.49, 6.75, 30.78], [-5.5, 9.18, 30.61]], "relaxed_positions_A": [[-2.3, 9.4, 8.02], [-4.61, 8.07, 7.2], [-4.61, 6.68, 9.62], [-6.91, 4.98, 9.79], [-2.3, 9.83, 12.05], [-4.61, 8.2, 12.05], [-4.61, 6.56, 14.35], [-2.3, 11.46, 14.35], [-2.3, 9.83, 16.66], [-4.61, 8.2, 16.66], [-4.61, 6.56, 18.96], [-2.3, 11.46, 18.96], [-2.3, 9.83, 21.26], [-4.61, 8.2, 21.26], [-4.61, 6.56, 23.57], [-2.3, 11.46, 23.57], [-2.41, 9.72, 25.79], [-4.76, 8.19, 25.84], [-4.99, 7.17, 28.41], [-2.48, 11.06, 28.28], [-6.91, 9.4, 8.02], [0.0, 1.51, 7.2], [0.0, 0.12, 9.62], [2.31, 4.98, 9.79], [2.3, 3.28, 12.05], [0.0, 1.65, 12.05], [0.0, 0.0, 14.35], [2.3, 4.91, 14.35], [2.3, 3.28, 16.66], [0.0, 1.65, 16.66], [0.0, 0.0, 18.96], [2.3, 4.91, 18.96], [2.3, 3.28, 21.26], [0.0, 1.65, 21.26], [0.0, 0.0, 23.57], [2.3, 4.91, 23.57], [2.39, 3.63, 26.13], [0.13, 1.88, 25.71], [0.77, 1.53, 28.36], [2.58, 5.49, 28.34], [-2.3, 2.85, 8.02], [0.0, 8.07, 7.2], [0.0, 6.68, 9.62], [-2.3, 4.98, 9.79], [-2.3, 3.28, 12.05], [0.0, 8.2, 12.05], [0.0, 6.56, 14.35], [-2.3, 4.91, 14.35], [-2.3, 3.28, 16.66], [0.0, 8.2, 16.66], [0.0, 6.56, 18.96], [-2.3, 4.91, 18.96], [-2.3, 3.28, 21.26], [0.0, 8.2, 21.26], [0.0, 6.56, 23.57], [-2.3, 4.91, 23.57], [-2.3, 3.24, 25.86], [-0.02, 8.23, 25.83], [0.02, 7.52, 28.48], [-2.04, 4.42, 28.52], [-8.96, 6.73, 40.68], [2.56, 5.92, 40.83], [-5.51, 11.65, 38.69], [-0.9, 0.99, 38.75], [-8.97, 6.73, 36.71], [2.56, 5.91, 36.71], [-5.5, 11.66, 34.67], [-0.9, 1.0, 34.66], [-8.97, 6.72, 32.61], [2.55, 5.9, 32.64], [-5.54, 11.64, 30.67], [-0.9, 0.98, 30.61], [-6.66, 10.01, 40.68], [0.25, 2.64, 40.83], [-7.81, 8.37, 38.69], [1.4, 4.27, 38.75], [-6.66, 10.01, 36.71], [0.25, 2.63, 36.71], [-7.82, 8.38, 34.7], [1.4, 4.28, 34.65], [-6.68, 10.0, 32.6], [0.24, 2.63, 32.66], [-7.8, 8.34, 30.73], [1.39, 4.21, 30.51], [-2.05, 1.82, 40.68], [0.25, 7.55, 40.83], [1.4, 6.73, 38.69], [-3.21, 2.63, 38.75], [-2.05, 1.81, 36.71], [0.25, 7.55, 36.71], [1.41, 6.74, 34.68], [-3.21, 2.63, 34.66], [-2.07, 1.82, 32.58], [0.26, 7.54, 32.67], [1.38, 6.73, 30.66], [-3.21, 2.64, 30.53], [0.25, 5.1, 40.68], [-2.05, 4.28, 40.83], [-0.9, 3.45, 38.69], [-0.9, 5.91, 38.75], [0.25, 5.09, 36.71], [-2.05, 4.27, 36.71], [-0.9, 3.46, 34.69], [-0.89, 5.91, 34.66], [0.26, 5.08, 32.55], [-2.06, 4.27, 32.65], [-0.9, 3.42, 30.66], [-0.93, 5.91, 30.61], [-4.35, 3.46, 40.68], [-2.05, 9.19, 40.83], [-0.9, 8.37, 38.69], [-5.51, 4.27, 38.75], [-4.36, 3.45, 36.71], [-2.05, 9.19, 36.71], [-0.9, 8.36, 34.67], [-5.51, 4.26, 34.65], [-4.36, 3.44, 32.57], [-2.06, 9.2, 32.63], [-0.88, 8.35, 30.73], [-5.49, 4.28, 30.51], [-2.05, 6.73, 40.68], [-4.36, 5.92, 40.83], [-3.21, 5.09, 38.69], [-3.21, 7.55, 38.75], [-2.05, 6.73, 36.71], [-4.36, 5.91, 36.71], [-3.19, 5.08, 34.69], [-3.2, 7.54, 34.67], [-2.05, 6.73, 32.62], [-4.35, 5.91, 32.69], [-3.25, 5.12, 30.7], [-3.2, 7.58, 30.6], [-6.66, 5.1, 40.68], [-4.36, 10.83, 40.83], [-3.21, 10.01, 38.69], [-7.81, 5.91, 38.75], [-6.66, 5.09, 36.71], [-4.36, 10.83, 36.71], [-3.22, 9.99, 34.66], [-7.81, 5.9, 34.66], [-6.65, 5.09, 32.58], [-4.35, 10.83, 32.62], [-3.19, 10.02, 30.62], [-7.82, 5.93, 30.57], [-4.35, 8.37, 40.68], [-6.66, 7.55, 40.83], [-5.51, 6.73, 38.69], [-5.51, 9.19, 38.75], [-4.36, 8.37, 36.71], [-6.66, 7.55, 36.71], [-5.52, 6.71, 34.72], [-5.52, 9.19, 34.67], [-4.35, 8.38, 32.65], [-6.66, 7.55, 32.7], [-5.49, 6.75, 30.79], [-5.5, 9.18, 30.6]], "largest_force_eV_per_A": 0.011}, "notes_on_the_results": {"warnings": ["The Fermi level has reached r²SCAN's own conduction band, whose carriers hold it back, so the barriers are less sure. The edges are read just behind the relaxed atoms.", "A negative barrier's size isn't reliable, since the edges were corrected after the charge had settled, and the k-mesh misses the band's extremum. It means that there is little or no barrier, and that the other is about the gap.", "The joined cell has rearranged, moving an atom of Hg in HgCdTe₂ by 1.7 Å, and another search could end elsewhere.", "The crystals have begun to react or mix, and the values include that. These atoms have lost at least half of their shortest bonds to their own crystal, and are bonded to the other: 1 Hg of HgCdTe₂ (from Te to Ni) and 1 Te of HgCdTe₂ (from Hg to Ni)."]}, "run_times": ["structure search with the learned potential PET-MAD and D3 (156 atoms): 166 s on 16 vCPUs (Intel Xeon).", "r²SCAN+rVV10 potentials and edges of a bulk crystal in our DFT code (4 atoms): 4 s on 16 vCPUs (AMD EPYC).", "HSE06 band edges of a bulk crystal in our DFT code (4 atoms): 8 s on 16 vCPUs (AMD EPYC).", "r²SCAN+rVV10 relaxation of a slab in our DFT code, 5 runs (60 to 156 atoms): 57 to 1,545 s each on 16 vCPUs (AMD EPYC, Intel Xeon).", "r²SCAN+rVV10 single point of a slab in our DFT code, 5 runs (60 to 156 atoms): 87 to 623 s each on 16 vCPUs (Intel Xeon)."]}